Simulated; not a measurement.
{"material": "R-3m RbTbSe₂(10-14) on R-3m KHoS₂(10-11)", "family": "junctions of semiconductors and insulators", "design": {"substrate": "KHoS2", "film": "RbTbSe2", "fit": 1}, "method": "One abrupt interface between two stoichiometric slabs in vacuum, at 0 K, with the film strained to the substrate. Indices are on the axes of each space group's standard setting. Each crystal was relaxed beforehand in r²SCAN+rVV10 in VASP. The learned potential PET-MAD ranked its faces and endings, and with D3 chose the arrangement, and but for magnetic metals and some other magnets set the film's thinning and inner displacements and each slab's far face, which DFT holds as they are. r²SCAN+rVV10 in our DFT code (PAW, 480 eV, dipole correction) relaxed up to 6 Å on each side of the interface, and the same atoms of each slab alone, for up to three pairs of endings. The values are those of the pair with the highest work of separation less the cost of its two cuts, which is the potential's less what the bare slabs gain in DFT. Band edges are those of the unstrained bulk crystals in HSE06, plus any spin–orbit shift from r²SCAN in VASP, lined up by the atoms' potentials in each slab's middle, and followed to the interface along any field there.", "check_against_measurements": {"summary": "The valence offsets were compared with published measurements on 103 pairs, whatever face was measured, and the conduction offsets on 40, many of them derived from measured gaps. They were 0.91 and 0.93 eV off (root mean square). Half of the valence offsets were within 0.38 eV, but 19 missed by over 1 eV, and the worst by 3.9 eV. Sorted afterwards, those with a face that is said to be made neutral by a partly filled plane, or with a warning of a field, did no better than predicting no change, and those with a gap of over 6 eV were about 1.2 eV off. The work and the dipole are unchecked. About a fifth of the library was added after this comparison: most of its magnets, ordered alloys and semimetals, every crystal of over 24 atoms, and those with Pr, Nd or a noble gas.", "properties": {"valence offset": {"bar": "missed, with a mean error in a change of 0.92 eV, against a bar of 0.35 and 1.76 for predicting no change", "least_change_taken_as_resolved": "0.95 eV"}, "conduction offset": {"bar": "missed, with a mean error in a change of 0.70 eV, against a bar of 0.35 and 1.42 for predicting no change", "least_change_taken_as_resolved": "0.95 eV"}}}, "known_limit": "Where our DFT code holds a lanthanide's 4f shell in the core, it uses pslibrary's PAW files with an added f projector. That projector was set by agreement with VASP, so a repeat in VASP isn't wholly independent.", "warnings": ["The 4f electrons of Tb and Ho are held in the core, as for a trivalent atom, by pslibrary's PAW files with an added f projector that was set by agreement with VASP.", "Nothing tests how far the two crystals would react in time, or whether this interface could be grown. Other faces, endings or oxygen contents can give very different values."], "caution": "Some of these results are doubtful; see the notes after them.", "substrate": {"formula": "KHoS2", "space_group": "R-3m", "lattice_lengths_A": [4.0, 4.0, 21.816], "face": "(10-11)", "cells_in_the_ending": 2, "outer_planes_before_relaxing": "K, S₂ at 0.8 Å, Ho₂ at 1.7 Å, S₂ at 2.6 Å", "on_the_relaxed_bare_face": "each element's outermost atom lies at a depth of 0.0 Å for K, 0.9 Å for S and 2.0 Å for Ho", "hse06_gap_eV": 3.18, "r2scan_rvv10_gap_without_spin_orbit_coupling_eV": 2.65, "spin_orbit_coupling_included": true, "bare_ionisation_energy_eV": 5.03, "bare_electron_affinity_eV": 1.85}, "film": {"formula": "RbTbSe2", "space_group": "R-3m", "lattice_lengths_A": [4.215, 4.215, 23.7], "face": "(10-14)", "cells_in_the_ending": 1, "outer_planes_before_relaxing": "RbTbSe, Se at 0.4 Å", "on_the_relaxed_bare_face": "each element's outermost atom lies at a depth of 0.0 Å for Rb, 0.0 Å for Se and 0.5 Å for Tb", "note": "The lattice lengths are the unstrained crystal's, and the bare levels the strained film's.", "hse06_gap_eV": 2.54, "r2scan_rvv10_gap_without_spin_orbit_coupling_eV": 2.22, "spin_orbit_coupling_included": true, "bare_ionisation_energy_eV": 4.84, "bare_electron_affinity_eV": 2.31}, "fit": "3 cells of RbTbSe₂(10-14) on 4 of KHoS₂(10-11), with [20-2-1] along [2-31-1], in 117.8 Å² and 168 atoms; the film is strained by +3.5% and −3.0% in the plane and +0.0% along its normal", "values": {"valence_offset_eV": 0.59, "conduction_offset_eV": -0.05, "work_of_separation_J_per_m2": 0.38, "shortest_distance_across_A": 2.94, "interface_dipole_eV": 0.41, "alignment": "between types I and II, as the two conduction edges are nearly level"}, "standard_errors": {}, "definitions": {"valence_offset_eV": "The film's valence edge less the substrate's.", "conduction_offset_eV": "The film's conduction edge less the substrate's.", "work_of_separation_J_per_m2": "The energy to part the interface into two relaxed slabs, with the film still strained.", "shortest_distance_across_A": "The shortest distance between an atom of the substrate and one of the film.", "interface_dipole_eV": "How far joining raises the film's levels against the substrate's, from where a common vacuum level puts them."}, "search": ["the learned potential PET-MAD, with D3's dispersion, relaxed 32 placings, and has a work of separation of 0.41 J/m² for this one", "KHoS₂(10-11) is made neutral by a partly filled outer plane, and ends, before relaxing and in 2 cells of its face, in K, S₂ at 0.8 Å, Ho₂ at 1.7 Å, S₂ at 2.6 Å", "RbTbSe₂ ends, before relaxing and in one cell of its face, in RbTbSe, Se at 0.4 Å", "the potential has no spin, and was given Y in place of Ho and Y in place of Tb"], "other_endings": [], "bonding": "shortest distance across 2.94 Å (Tb–S, the film's atom first); contacts within 1.17 times their covalent radii and 0.7 Å of both atoms' shortest: Tb–S 0.8 per nm² at 2.94 Å, Se–Ho 0.8 per nm² at 3.03 Å, Se–K 3.4 per nm² at 3.06–3.52 Å, Rb–S 3.4 per nm² at 3.29–3.63 Å, Rb–K 0.8 per nm² at 3.47 Å, Rb–Ho 0.8 per nm² at 4.03 Å", "structure": {"cell_A": [[-5.999, -7.363, 0.0], [9.999, -7.363, 0.0], [0.0, 0.0, 53.76]], "symbols": "K S S Ho Ho S S K K S S Ho Ho S S K K S S Ho Ho S S K K S S Ho Ho S S K K S S Ho Ho S S K K S S Ho Ho S S K K S S Ho Ho S S K K S S Ho Ho S S K K S S Ho Ho S S K K S S Ho Ho S S K K S S Ho Ho S S K K S S Ho Ho S S K Se Rb Tb Se Se Rb Tb Se Se Rb Tb Se Se Rb Tb Se Se Rb Tb Se Se Rb Tb Se Se Rb Tb Se Se Rb Tb Se Se Rb Tb Se Se Rb Tb Se Se Rb Tb Se Se Rb Tb Se Se Rb Tb Se Se Rb Tb Se Se Rb Tb Se Se Rb Tb Se Se Rb Tb Se Se Rb Tb Se", "substrate_atoms": 96, "positions_from_the_learned_potential_A": [[5.98, -10.4, 7.43], [7.97, -8.28, 8.32], [4.03, -8.21, 8.27], [3.98, -14.29, 9.35], [-1.99, -6.86, 9.4], [-4.02, -5.07, 10.08], [0.02, -5.13, 10.14], [-1.96, -2.81, 10.86], [3.96, -10.15, 10.84], [0.01, -0.48, 11.84], [5.99, -7.84, 11.85], [-4.0, -6.11, 12.67], [0.0, -6.12, 12.68], [-2.0, -4.49, 13.61], [4.0, -11.85, 13.61], [-0.0, -2.17, 14.41], [6.0, -9.54, 14.41], [-4.0, -7.22, 15.21], [-0.0, -7.22, 15.21], [-2.0, -5.58, 16.12], [4.0, -12.95, 16.12], [-0.0, -3.94, 17.03], [6.0, -11.31, 17.03], [4.0, -8.99, 17.83], [8.0, -8.99, 17.83], [-2.0, -6.68, 18.63], [4.0, -14.04, 18.63], [-0.0, -5.04, 19.54], [-4.0, -5.04, 19.54], [4.0, -10.76, 20.45], [-2.0, -3.4, 20.45], [6.0, -8.45, 21.25], [-0.0, -1.09, 21.25], [-0.0, -6.13, 22.05], [-4.0, -6.13, 22.05], [3.97, -11.85, 22.98], [-2.0, -4.52, 22.95], [6.01, -10.15, 23.79], [-0.0, -2.79, 23.86], [8.03, -7.85, 24.77], [3.91, -7.85, 24.77], [3.99, -12.91, 25.53], [-1.97, -5.59, 25.53], [5.98, -11.18, 26.2], [-0.01, -3.78, 26.3], [7.95, -9.85, 27.37], [4.1, -9.69, 27.33], [-2.16, -7.55, 27.99], [3.98, -3.04, 7.43], [-0.03, -8.28, 8.32], [-3.97, -8.21, 8.27], [1.99, -6.93, 9.35], [6.01, -6.86, 9.4], [3.98, -5.07, 10.08], [2.02, -12.49, 10.14], [0.04, -10.17, 10.86], [1.96, -2.79, 10.84], [2.01, -7.84, 11.84], [-2.01, -7.84, 11.85], [4.0, -6.11, 12.67], [8.0, -6.12, 12.68], [6.0, -4.49, 13.61], [2.0, -4.49, 13.61], [2.0, -9.54, 14.41], [-2.0, -9.54, 14.41], [4.0, -7.22, 15.21], [8.0, -7.22, 15.21], [6.0, -5.58, 16.12], [2.0, -5.58, 16.12], [2.0, -11.31, 17.03], [4.0, -3.94, 17.03], [2.0, -1.63, 17.83], [-0.0, -8.99, 17.83], [6.0, -6.68, 18.63], [2.0, -6.68, 18.63], [2.0, -12.4, 19.54], [4.0, -5.04, 19.54], [2.0, -3.4, 20.45], [-0.0, -10.76, 20.45], [-2.0, -8.45, 21.25], [2.0, -8.45, 21.25], [8.0, -6.13, 22.05], [4.0, -6.13, 22.05], [2.01, -4.5, 22.97], [6.02, -4.48, 22.98], [-2.03, -10.13, 23.84], [2.01, -10.21, 23.9], [0.09, -7.84, 24.72], [-4.06, -7.84, 24.81], [1.99, -5.5, 25.52], [5.97, -5.54, 25.54], [4.02, -3.79, 26.28], [2.02, -11.2, 26.54], [-0.02, -9.64, 27.18], [1.99, -2.58, 27.66], [6.16, -7.44, 27.87], [7.53, -9.13, 46.3], [4.0, -10.06, 46.33], [6.97, -6.43, 45.83], [0.54, -10.96, 45.89], [7.05, -6.35, 43.08], [3.55, -7.25, 43.02], [0.61, -10.87, 43.01], [3.47, -10.55, 42.81], [3.89, -13.37, 40.1], [6.45, -6.9, 39.89], [3.45, -10.57, 39.89], [3.01, -7.78, 39.68], [3.47, -10.63, 36.99], [0.02, -11.51, 36.78], [3.02, -7.83, 36.78], [5.91, -7.48, 36.57], [6.35, -10.33, 33.87], [2.98, -11.12, 33.5], [5.84, -7.55, 33.7], [5.47, -4.7, 33.56], [5.84, -7.51, 30.91], [5.84, -10.77, 30.17], [8.8, -7.2, 30.76], [1.93, -12.16, 29.49], [4.2, -6.67, 46.3], [0.67, -7.6, 46.33], [3.64, -3.97, 45.83], [-2.79, -8.5, 45.89], [3.72, -3.9, 43.08], [0.21, -4.8, 43.02], [-2.72, -8.42, 43.01], [0.14, -8.09, 42.81], [0.56, -10.92, 40.1], [3.12, -4.44, 39.89], [0.12, -8.12, 39.89], [-0.32, -5.32, 39.68], [0.13, -8.17, 36.99], [-3.31, -9.06, 36.78], [-0.31, -5.37, 36.78], [2.58, -5.03, 36.57], [2.99, -7.86, 33.88], [-0.44, -8.74, 33.76], [2.54, -5.06, 33.66], [2.07, -2.28, 33.48], [2.59, -5.12, 30.73], [2.24, -8.49, 29.74], [5.38, -4.64, 30.8], [-1.13, -9.26, 30.62], [0.86, -4.22, 46.3], [-2.67, -5.15, 46.33], [0.31, -1.52, 45.83], [3.87, -13.41, 45.89], [0.38, -1.45, 43.08], [6.88, -9.7, 43.02], [3.95, -13.33, 43.01], [-3.2, -5.64, 42.81], [-2.77, -8.46, 40.1], [-0.21, -1.99, 39.89], [-3.21, -5.66, 39.89], [6.34, -10.23, 39.68], [-3.2, -5.72, 36.99], [3.36, -13.97, 36.78], [6.36, -10.28, 36.78], [-0.75, -2.58, 36.57], [-0.32, -5.41, 33.9], [-3.73, -6.3, 33.61], [-0.76, -2.6, 33.69], [8.77, -7.09, 33.53], [-0.79, -2.59, 30.85], [-0.78, -5.86, 30.67], [2.06, -2.29, 30.52], [-4.44, -6.81, 30.3]], "relaxed_positions_A": [[5.98, -10.4, 7.43], [7.97, -8.28, 8.32], [4.03, -8.21, 8.27], [3.98, -14.29, 9.35], [-1.99, -6.86, 9.4], [-4.02, -5.07, 10.08], [0.02, -5.13, 10.14], [-1.96, -2.81, 10.86], [3.96, -10.15, 10.84], [0.01, -0.48, 11.84], [5.99, -7.84, 11.85], [-4.0, -6.11, 12.67], [0.0, -6.12, 12.68], [-2.0, -4.49, 13.61], [4.0, -11.85, 13.61], [0.0, -2.17, 14.41], [6.0, -9.54, 14.41], [-4.0, -7.22, 15.21], [0.0, -7.22, 15.21], [-2.0, -5.58, 16.12], [4.0, -12.95, 16.12], [0.0, -3.94, 17.03], [6.0, -11.31, 17.03], [4.0, -8.99, 17.83], [8.0, -8.99, 17.83], [-2.0, -6.68, 18.63], [4.0, -14.04, 18.63], [0.0, -5.04, 19.54], [-4.0, -5.04, 19.54], [4.0, -10.76, 20.45], [-2.0, -3.4, 20.45], [6.0, -8.45, 21.25], [0.0, -1.09, 21.25], [0.0, -6.13, 22.05], [-4.0, -6.13, 22.05], [3.96, -11.86, 22.98], [-2.0, -4.53, 22.93], [6.01, -10.17, 23.78], [-0.0, -2.81, 23.84], [8.03, -7.85, 24.79], [3.91, -7.86, 24.77], [4.0, -12.9, 25.5], [-1.97, -5.58, 25.5], [5.98, -11.18, 26.16], [-0.01, -3.79, 26.26], [7.95, -9.87, 27.34], [4.11, -9.71, 27.29], [-2.16, -7.57, 27.97], [3.98, -3.04, 7.43], [-0.03, -8.28, 8.32], [-3.97, -8.21, 8.27], [1.99, -6.93, 9.35], [6.01, -6.86, 9.4], [3.98, -5.07, 10.08], [2.02, -12.49, 10.14], [0.04, -10.17, 10.86], [1.96, -2.79, 10.84], [2.01, -7.84, 11.84], [-2.01, -7.84, 11.85], [4.0, -6.11, 12.67], [8.0, -6.12, 12.68], [6.0, -4.49, 13.61], [2.0, -4.49, 13.61], [2.0, -9.54, 14.41], [-2.0, -9.54, 14.41], [4.0, -7.22, 15.21], [8.0, -7.22, 15.21], [6.0, -5.58, 16.12], [2.0, -5.58, 16.12], [2.0, -11.31, 17.03], [4.0, -3.94, 17.03], [2.0, -1.63, 17.83], [0.0, -8.99, 17.83], [6.0, -6.68, 18.63], [2.0, -6.68, 18.63], [2.0, -12.4, 19.54], [4.0, -5.04, 19.54], [2.0, -3.4, 20.45], [0.0, -10.76, 20.45], [-2.0, -8.45, 21.25], [2.0, -8.45, 21.25], [8.0, -6.13, 22.05], [4.0, -6.13, 22.05], [2.01, -4.51, 22.96], [6.03, -4.49, 22.98], [-2.02, -10.16, 23.82], [2.0, -10.23, 23.88], [0.09, -7.85, 24.7], [-4.06, -7.85, 24.82], [1.99, -5.5, 25.49], [5.97, -5.54, 25.51], [4.02, -3.79, 26.24], [2.02, -11.21, 26.52], [-0.02, -9.65, 27.13], [1.99, -2.59, 27.61], [6.15, -7.45, 27.85], [7.53, -9.14, 46.3], [4.0, -10.07, 46.32], [6.97, -6.44, 45.83], [0.54, -10.97, 45.89], [7.05, -6.37, 43.07], [3.54, -7.26, 43.01], [0.61, -10.89, 43.0], [3.47, -10.56, 42.81], [3.89, -13.39, 40.09], [6.45, -6.91, 39.89], [3.45, -10.58, 39.88], [3.01, -7.79, 39.68], [3.46, -10.64, 36.98], [0.02, -11.52, 36.78], [3.02, -7.84, 36.77], [5.91, -7.5, 36.57], [6.35, -10.35, 33.85], [2.98, -11.12, 33.53], [5.84, -7.56, 33.7], [5.47, -4.69, 33.55], [5.85, -7.52, 30.9], [5.85, -10.75, 30.17], [8.8, -7.21, 30.74], [1.91, -12.18, 29.4], [4.19, -6.68, 46.3], [0.66, -7.62, 46.32], [3.64, -3.98, 45.83], [-2.8, -8.52, 45.89], [3.71, -3.91, 43.07], [0.21, -4.81, 43.01], [-2.72, -8.43, 43.0], [0.13, -8.1, 42.81], [0.56, -10.93, 40.09], [3.12, -4.45, 39.89], [0.12, -8.13, 39.88], [-0.33, -5.33, 39.68], [0.13, -8.18, 36.98], [-3.31, -9.07, 36.78], [-0.31, -5.38, 36.77], [2.58, -5.04, 36.57], [2.99, -7.87, 33.86], [-0.44, -8.72, 33.75], [2.53, -5.07, 33.67], [2.08, -2.27, 33.47], [2.6, -5.14, 30.71], [2.23, -8.54, 29.72], [5.37, -4.66, 30.8], [-1.12, -9.27, 30.59], [0.86, -4.23, 46.3], [-2.67, -5.16, 46.32], [0.3, -1.53, 45.83], [3.87, -13.42, 45.89], [0.38, -1.46, 43.07], [6.88, -9.72, 43.01], [3.95, -13.34, 43.0], [-3.2, -5.65, 42.81], [-2.77, -8.48, 40.09], [-0.22, -2.0, 39.89], [-3.22, -5.68, 39.88], [6.34, -10.24, 39.68], [-3.2, -5.73, 36.98], [3.35, -13.98, 36.78], [6.35, -10.29, 36.77], [-0.76, -2.59, 36.57], [-0.32, -5.41, 33.88], [-3.73, -6.3, 33.61], [-0.76, -2.6, 33.69], [8.77, -7.09, 33.51], [-0.79, -2.6, 30.83], [-0.76, -5.86, 30.66], [2.07, -2.28, 30.53], [-4.43, -6.81, 30.28]], "largest_force_eV_per_A": 0.078}, "notes_on_the_results": {"warnings": ["KHoS₂'s bare levels, and so the dipole, are those of its partly filled plane, and may be far from a real surface's. So may the line-up, where the crystals hardly bond."]}, "run_times": ["structure search with the learned potential PET-MAD and D3 (168 atoms): 177 s on 16 vCPUs (AMD EPYC).", "r²SCAN+rVV10 potentials and edges of a bulk crystal in our DFT code, 2 runs (4 atoms): 6 s each on 16 vCPUs (AMD EPYC).", "HSE06 band edges of a bulk crystal in our DFT code, 2 runs (4 atoms): 18 to 34 s each on 16 vCPUs (AMD EPYC).", "r²SCAN+rVV10 relaxation of a slab in our DFT code, 3 runs (72 to 168 atoms): 152 to 524 s each on 16 vCPUs (Intel Xeon).", "r²SCAN+rVV10 single point of a slab in our DFT code, 3 runs (72 to 168 atoms): 52 to 207 s each on 16 vCPUs (Intel Xeon)."]}